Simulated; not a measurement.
{"formula": "CrAsS", "space_group": "P2_13", "property": "orbital make-up of the electronic states", "method": {"name": "r²SCAN, with Löwdin's projections of the states", "program": "our DFT code", "known_error": "In our tests on 61 crystals, our DFT code and VASP agreed within 0.05 eV on a centre and 1 point on a share nine times in ten, but another choice of orbitals often changes a share by 10 to 60% of itself, and typically moves a centre by 0.1 eV, or by 0.3 for an early metal's d and 0.7 for a metal's p."}, "notes": ["Our DFT code projects the states on free atoms' orbitals, made orthogonal by Löwdin's method, and our own script averages over energy, so counts and shares are approximate.", "A shell's centre is the mean energy of the middle 80% of its filled states, over all its element's atoms, and its marks are the means around their 10% and 90% points. Its count includes its share of the bonds, so a formally empty shell has one too.", "Energies are from the valence-band top, and states are counted down to −17 eV. A shell may have gaps between its marks, so its centre is a mean and needn't be a level. Weight in a distant band can pull a mark far out, and the centre too.", "The shares of the highest filled and the lowest empty state are means over any states that are degenerate with them. Those within 0.3 eV can differ, since a flatter band nearby can outweigh that state.", "The rest of the states lies in shells that aren't named, such as most elements' outer s, or in no orbital, as between the atoms. Most metals' empty p shells aren't projected on, so their neighbours' counts and shares take in part of that weight.", "The remaining notes are on the crystal's structure and ground state.", "r²SCAN can choose the wrong magnetic order, or give one to a crystal that really has none."], "caution": "The crystal's structure or ground state is in some doubt; see the notes after the results.", "structure": {"cell": {"a": 5.951}, "sites": [["Cr", "4a", 0.2578, 0.2578, 0.2578], ["As", "4a", 0.6357, 0.6357, 0.6357], ["S", "4a", 0.8582, 0.8582, 0.8582]], "relaxed_in": "r²SCAN", "starting_structure": "a guess, made by putting other elements into a known structure and scaling its cell"}, "values": {"filled_shells": {"Cr 3d": {"electrons_per_atom": 4.8, "centre_eV": -1.73, "lower_mark_eV": -4.7, "upper_mark_eV": -0.7}, "As 4s": {"electrons_per_atom": 1.7, "centre_eV": -10.08, "lower_mark_eV": -13.3, "upper_mark_eV": -6.1}, "As 4p": {"electrons_per_atom": 3.5, "centre_eV": -2.41, "lower_mark_eV": -6.5, "upper_mark_eV": -0.5}, "S 3p": {"electrons_per_atom": 4.5, "centre_eV": -3.73, "lower_mark_eV": -6.3, "upper_mark_eV": -1.2}}, "shares_within_0.3_eV_of_the_valence_band_top_percent": {"As 4p": 51, "S 3p": 24, "Cr 3d": 21, "the rest": 5}, "shares_within_0.3_eV_of_the_conduction_band_bottom_percent": {"Cr 3d": 62, "S 3p": 13, "As 4p": 9, "As 4s": 8, "the rest": 8}, "shares_of_the_highest_filled_state_percent": {"As 4p": 60, "S 3p": 25, "Cr 3d": 12, "the rest": 3}, "shares_of_the_lowest_empty_state_percent": {"Cr 3d": 71, "As 4s": 9, "As 4p": 8, "S 3p": 3, "the rest": 9}, "other_spins_edge_below_the_valence_band_top_eV": 0.01, "other_spins_edge_above_the_conduction_band_bottom_eV": 0.24, "top_and_bottom_have_opposite_spins": true}, "ground_state": {"method": "r²SCAN", "program": "our DFT code", "energy_above_hull_meV_per_atom": 70, "magnetic_order": "ferromagnetic"}, "notes_on_the_results": {"notes": ["The remaining notes are on the crystal's structure and ground state.", "Without a U, the gap in r²SCAN of a compound with moments on an open d shell can be several times too narrow."]}, "run_times": {"this_property": ["Our DFT code, r²SCAN single point with density of states (12 atoms, 5×5×5 k-mesh, 10×10×10 k-mesh for the density of states, spin-polarised): 35 s on 16 vCPUs (AMD EPYC)."]}}